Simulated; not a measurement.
{"material": "Pm-3m ZrIr₃(100) on Fd-3m La₂Sn₂O₇(100)", "family": "metals on semiconductors and insulators", "design": {"substrate": "La2Sn2O7", "film": "ZrIr3", "fit": 1}, "method": "One abrupt interface between two stoichiometric slabs in vacuum, at 0 K, with the film strained to the substrate. Indices are on the axes of each space group's standard setting. Each crystal was relaxed beforehand in r²SCAN+rVV10 in VASP. The learned potential PET-MAD ranked its faces and endings, and with D3 chose the arrangement, and but for magnetic metals and some other magnets set the film's thinning and inner displacements and each slab's far face, which DFT holds as they are. r²SCAN+rVV10 in our DFT code (PAW, 480 eV, dipole correction) relaxed up to 6 Å on each side of the interface, and the same atoms of each slab alone, for up to three pairs of endings. The values are those of the pair whose joined cell has the lowest energy in that DFT, once their unlike far faces are allowed for. The joined cells have the same atoms, and what one far face costs more than another is taken from single points of the same method, on slabs as wide as one repeat of the ending, which have those far faces, as the potential relaxed them, under the same top. Band edges are those of the unstrained bulk crystals in HSE06, plus any spin–orbit shift, lined up by the atoms' potentials in each slab's middle, and followed to the interface along any field there. The spin–orbit shifts of La₂Sn₂O₇ are from r²SCAN in VASP.", "check_against_measurements": {"summary": "The barriers were compared with published measurements on 249 pairs, whatever face was measured and with a pair's two barriers related by its measured gap, and were 0.45 eV off for electrons and 0.53 for holes (root mean square), with the largest misses on wide gaps. Their differences between two substrates under one metal beat predicting none, though for electrons only narrowly without the gaps of over 5 eV, but those between two metals on one substrate didn't: they were 0.44 eV off against 0.38, though 70% of those measured at 0.2 eV or more had the right sign. The works were compared with those of 62 pairs, mostly from liquid drops on ceramics or glass and then raised by 28% (the median by which the solid metals' calculated surface energies exceed their liquids' measured surface tensions), and were 0.76 J/m² too high on average, most of all on nitrides, SiC and diamond, and their differences were worse than predicting none (1.04 against 0.54 J/m²). The dipole is unchecked. Where two metals' barriers were calculated to differ by 0.65 eV or more, the measured difference was typically a third of that, so a ranking of metals is the calculation's, and may not hold in real contacts. The 25 electron barriers that were calculated at 0.6 eV or less, with 1.5 eV or more for holes, were 0.5 eV too low on average. About a fifth of the library was added after this comparison: most of its magnets, ordered alloys and semimetals, every crystal of over 24 atoms, and those with Pr, Nd or a noble gas. Eleven electron barriers with those metals, seven of them Cr's, were then 0.77 eV off, or 0.43 without Cr on BN, which was 2.2 eV too low. Three more were stopped unfinished.", "properties": {"electron barrier": {"bar": "missed, with an error in a change of substrate of 0.63 eV, against a bar of 0.40 and 1.31 for predicting no change", "least_change_taken_as_resolved": "0.65 eV"}, "hole barrier": {"bar": "missed, with an error in a change of substrate of 0.80 eV, against a bar of 0.40 and 1.71 for predicting no change", "least_change_taken_as_resolved": "0.8 eV"}}, "failed": {"a barrier's change between two metals on one substrate": "an error of 0.44 eV, against a bar of 0.40 and 0.38 for predicting no change", "work of separation": "an error in a change of 1.04 J/m², against a bar of 0.45 and 0.54 for predicting no change"}}, "known_limit": "Against measurements of liquid metals on crystals with a gap, this method's works of separation did worse than predicting no change. They are those of ideal, clean faces, and can be many times the measured ones, above all on diamond, SiC and nitrides. Our DFT code often warns that a k-mesh, which is shifted off Γ, lacks the crystal's symmetry. For 107 bulk crystals with that warning, the HSE06 gaps were within 0.1 eV of VASP's. Its effect on the slabs is untested.", "warnings": ["Nothing tests how far the two crystals would react in time, or whether this interface could be grown. Other faces, endings or oxygen contents can give very different values."], "caution": "Some of these results are doubtful; see the notes after them.", "substrate": {"formula": "La2Sn2O7", "space_group": "Fd-3m", "lattice_lengths_A": [10.705, 10.705, 10.705], "face": "(100)", "cells_in_the_ending": 1, "outer_planes_before_relaxing": "LaSn, O at 0.9 Å, O₅ at 1.3 Å, O at 1.8 Å (the cut goes through a plane of La₂Sn₂, and leaves it partly filled, with LaSn)", "on_the_relaxed_bare_face": "each element's outermost atom lies at a depth of 0.0 Å for O, 1.1 Å for La and 1.5 Å for Sn", "hse06_gap_eV": 4.44, "r2scan_rvv10_gap_without_spin_orbit_coupling_eV": 3.54, "spin_orbit_coupling_included": true, "bare_ionisation_energy_eV": 7.14, "bare_electron_affinity_eV": 2.7}, "film": {"formula": "ZrIr3", "space_group": "Pm-3m", "lattice_lengths_A": [3.943, 3.943, 3.943], "face": "(100)", "cells_in_the_ending": 1, "outer_planes_before_relaxing": "ZrIr, Ir₂ at 2.0 Å", "on_the_relaxed_bare_face": "each element's outermost atom lies at a depth of 0.0 Å for Zr and 0.1 Å for Ir", "note": "The lattice lengths are the unstrained crystal's, and the bare levels the strained film's.", "bare_work_function_eV": 4.85}, "fit": "4 cells of ZrIr₃(100) on 1 of La₂Sn₂O₇(100), with [001] along [011], in 57.3 Å² and 125 atoms; the film is strained by −4.0% and −4.0% in the plane and +3.4% along its normal", "values": {"electron_barrier_eV": null, "hole_barrier_eV": null, "work_of_separation_J_per_m2": 2.32, "shortest_distance_across_A": 1.99, "interface_dipole_eV": null}, "standard_errors": {"electron_barrier_eV": null, "hole_barrier_eV": null, "interface_dipole_eV": null}, "definitions": {"electron_barrier_eV": "The substrate's conduction edge less the Fermi level.", "hole_barrier_eV": "The Fermi level less the substrate's valence edge.", "work_of_separation_J_per_m2": "The energy to part the interface into two relaxed slabs, with the film still strained.", "shortest_distance_across_A": "The shortest distance between an atom of the substrate and one of the film.", "interface_dipole_eV": "How far joining raises the film's levels against the substrate's, from where a common vacuum level puts them.", "standard_errors": "Rough allowances for tied endings, a field in a slab, charge in r²SCAN's bands or a semimetal's gap on the k-mesh. They aren't statistical, and leave out the method's own error."}, "search": ["the learned potential PET-MAD, with D3's dispersion, relaxed 48 placings of 6 pairs of endings, and has a work of separation of 2.14 J/m² for this one", "La₂Sn₂O₇ ends, before relaxing and in one cell of its face, in LaSn, O at 0.9 Å, O₅ at 1.3 Å, O at 1.8 Å (the cut goes through a plane of La₂Sn₂, and leaves it partly filled, with LaSn)", "ZrIr₃ ends, before relaxing and in one cell of its face, in ZrIr, Ir₂ at 2.0 Å"], "other_endings": null, "bonding": "shortest distance across 1.99 Å (Zr–O, the film's atom first); contacts within 1.17 times their covalent radii and 0.7 Å of both atoms' shortest: Zr–O 5.2 per nm² at 1.99–2.11 Å, Ir–O 1.7 per nm² at 2.18 Å, Ir–Sn 1.7 per nm² at 2.53 Å, Ir–La 1.7 per nm² at 3.02 Å, Zr–La 1.7 per nm² at 3.47 Å", "structure": {"cell_A": [[7.569, 0.0, 0.0], [0.0, 7.569, 0.0], [0.0, 0.0, 44.8]], "symbols": "La Sn O O O O O O O La La Sn Sn O O O O O O O La La Sn Sn O O O O O O O La La Sn Sn O O O O O O O La La Sn Sn O O O O O O O La La Sn Sn O O O O O O O La La Sn Sn O O O O O O O La Sn Ir Ir Zr Ir Ir Ir Zr Ir Ir Ir Zr Ir Ir Ir Zr Ir Ir Ir Zr Ir Ir Ir Zr Ir Ir Ir Zr Ir Ir Ir Zr Ir Ir Ir Zr Ir Ir Ir Zr Ir Ir Ir Zr Ir Ir Ir Zr Ir", "substrate_atoms": 77, "positions_from_the_learned_potential_A": [[7.56, 5.15, 7.06], [3.79, 1.86, 7.03], [3.79, 7.56, 7.59], [7.57, 7.23, 7.82], [5.38, 2.33, 8.07], [2.0, 5.3, 8.11], [5.57, 5.29, 8.11], [2.19, 2.33, 8.07], [7.57, 3.7, 8.86], [5.71, 7.5, 9.16], [1.86, 7.49, 9.15], [1.9, 3.81, 9.5], [5.67, 3.8, 9.5], [3.78, 3.8, 10.3], [3.78, 7.56, 10.62], [5.98, 5.35, 10.82], [1.6, 2.23, 10.79], [5.97, 2.23, 10.79], [1.59, 5.35, 10.82], [7.57, 0.0, 11.18], [3.78, 1.86, 12.02], [3.78, 5.72, 12.04], [7.57, 5.7, 12.08], [7.57, 1.88, 12.05], [0.0, 3.78, 12.94], [3.78, 3.78, 13.42], [1.55, 6.02, 13.42], [6.02, 1.55, 13.42], [1.55, 1.55, 13.42], [6.02, 6.02, 13.42], [3.78, 0.0, 13.9], [1.89, 3.78, 14.76], [5.68, 3.78, 14.76], [5.68, 0.0, 14.76], [1.89, 0.0, 14.76], [0.0, 7.57, 15.62], [7.57, 3.78, 16.09], [2.23, 1.55, 16.09], [5.34, 6.02, 16.09], [2.23, 6.02, 16.09], [5.34, 1.55, 16.09], [3.78, 3.78, 16.57], [0.0, 5.68, 17.43], [0.0, 1.89, 17.43], [3.78, 1.89, 17.43], [3.78, 5.68, 17.43], [3.78, 0.0, 18.29], [0.0, 7.57, 18.77], [5.34, 2.23, 18.77], [2.23, 5.34, 18.77], [5.34, 5.34, 18.77], [2.23, 2.23, 18.77], [0.0, 3.78, 19.25], [5.6, 0.05, 20.13], [1.97, 7.57, 20.09], [1.91, 3.77, 20.07], [5.66, 3.79, 20.05], [3.78, 3.88, 20.84], [3.77, 7.49, 21.73], [5.95, 5.35, 21.43], [1.73, 2.18, 21.56], [6.01, 2.23, 21.33], [1.6, 5.34, 21.41], [7.57, 0.01, 21.73], [3.49, 1.46, 23.56], [3.74, 5.31, 22.69], [7.56, 5.72, 22.61], [7.56, 1.91, 22.52], [0.11, 3.79, 23.25], [4.2, 3.5, 24.0], [1.2, 6.51, 24.08], [6.32, 1.33, 24.06], [1.41, 1.77, 24.77], [6.06, 5.96, 24.19], [3.82, 1.2, 26.13], [6.25, 3.65, 25.01], [7.26, 7.41, 25.18], [7.25, 5.66, 37.77], [5.36, 3.76, 37.77], [5.36, 5.66, 35.78], [7.25, 3.77, 35.81], [7.25, 5.66, 33.77], [5.35, 3.76, 33.77], [5.34, 5.65, 31.75], [7.25, 3.78, 31.74], [7.26, 5.67, 29.68], [5.36, 3.77, 29.71], [5.43, 5.69, 27.73], [7.3, 3.63, 27.76], [3.46, 5.66, 37.77], [1.57, 3.76, 37.77], [1.57, 5.66, 35.78], [3.46, 3.77, 35.81], [3.46, 5.66, 33.77], [1.57, 3.76, 33.77], [1.58, 5.66, 31.73], [3.46, 3.76, 31.74], [3.46, 5.67, 29.71], [1.57, 3.74, 29.7], [1.49, 5.61, 27.6], [3.45, 3.84, 27.75], [7.25, 1.87, 37.77], [5.36, 7.55, 37.77], [5.36, 1.87, 35.78], [7.25, 7.55, 35.81], [7.25, 1.87, 33.77], [5.35, 7.55, 33.77], [5.36, 1.88, 31.73], [7.24, 7.54, 31.74], [7.28, 1.86, 29.75], [5.36, 7.56, 29.69], [5.23, 1.82, 27.65], [7.36, 0.14, 27.69], [3.46, 1.87, 37.77], [1.57, 7.55, 37.77], [1.57, 1.87, 35.78], [3.46, 7.55, 35.81], [3.46, 1.87, 33.77], [1.57, 7.55, 33.77], [1.56, 1.87, 31.77], [3.47, 7.56, 31.73], [3.41, 1.88, 29.65], [1.57, 7.57, 29.71], [1.78, 1.93, 26.71], [3.36, 7.48, 27.77]], "relaxed_positions_A": [[7.56, 5.15, 7.06], [3.79, 1.86, 7.03], [3.79, 7.56, 7.59], [7.57, 7.23, 7.82], [5.38, 2.33, 8.07], [2.0, 5.3, 8.11], [5.57, 5.29, 8.11], [2.19, 2.33, 8.07], [7.57, 3.7, 8.86], [5.71, 7.5, 9.16], [1.86, 7.49, 9.15], [1.9, 3.81, 9.5], [5.67, 3.8, 9.5], [3.78, 3.8, 10.3], [3.78, 7.56, 10.62], [5.98, 5.35, 10.82], [1.6, 2.23, 10.79], [5.97, 2.23, 10.79], [1.59, 5.35, 10.82], [7.57, 0.0, 11.18], [3.78, 1.86, 12.02], [3.78, 5.72, 12.04], [7.57, 5.7, 12.08], [7.57, 1.88, 12.05], [0.0, 3.78, 12.94], [3.78, 3.78, 13.42], [1.55, 6.02, 13.42], [6.02, 1.55, 13.42], [1.55, 1.55, 13.42], [6.02, 6.02, 13.42], [3.78, 0.0, 13.9], [1.89, 3.78, 14.76], [5.68, 3.78, 14.76], [5.68, 0.0, 14.76], [1.89, 0.0, 14.76], [0.0, 7.57, 15.62], [7.57, 3.78, 16.09], [2.23, 1.55, 16.09], [5.34, 6.02, 16.09], [2.23, 6.02, 16.09], [5.34, 1.55, 16.09], [3.78, 3.78, 16.57], [0.0, 5.68, 17.43], [0.0, 1.89, 17.43], [3.78, 1.89, 17.43], [3.78, 5.68, 17.43], [3.78, 0.0, 18.29], [0.0, 7.57, 18.77], [5.34, 2.23, 18.77], [2.23, 5.34, 18.77], [5.34, 5.34, 18.77], [2.23, 2.23, 18.77], [0.0, 3.78, 19.25], [5.64, 0.02, 20.07], [1.95, 7.56, 20.03], [1.91, 3.78, 20.06], [5.66, 3.78, 20.08], [3.77, 3.78, 21.01], [3.78, 7.53, 21.58], [5.93, 5.37, 21.42], [1.66, 2.2, 21.42], [5.98, 2.23, 21.44], [1.6, 5.35, 21.43], [7.59, 0.02, 21.77], [3.72, 1.91, 22.84], [3.7, 5.55, 22.82], [7.54, 5.71, 22.6], [7.64, 1.89, 22.62], [0.03, 3.81, 23.25], [4.11, 3.72, 24.08], [1.01, 6.38, 24.22], [6.25, 1.38, 24.06], [1.51, 1.72, 24.29], [5.89, 6.02, 24.14], [3.85, 1.21, 26.06], [6.16, 3.71, 25.0], [7.04, 7.39, 25.18], [7.23, 5.66, 37.8], [5.33, 3.77, 37.8], [5.33, 5.66, 35.82], [7.22, 3.77, 35.84], [7.23, 5.66, 33.8], [5.33, 3.77, 33.8], [5.34, 5.65, 31.71], [7.22, 3.76, 31.77], [7.27, 5.67, 29.59], [5.34, 3.76, 29.65], [5.4, 5.69, 27.74], [7.41, 3.49, 27.74], [3.44, 5.66, 37.8], [1.55, 3.77, 37.8], [1.55, 5.66, 35.82], [3.44, 3.77, 35.84], [3.44, 5.66, 33.8], [1.55, 3.77, 33.8], [1.53, 5.67, 31.73], [3.44, 3.78, 31.76], [3.41, 5.68, 29.68], [1.56, 3.75, 29.75], [1.42, 5.64, 27.44], [3.34, 3.85, 27.74], [7.23, 1.88, 37.8], [5.33, 7.55, 37.8], [5.33, 1.88, 35.82], [7.22, 7.56, 35.84], [7.23, 1.88, 33.8], [5.33, 7.55, 33.8], [5.31, 1.88, 31.72], [7.22, 7.55, 31.77], [7.27, 1.87, 29.8], [5.35, 7.58, 29.66], [5.16, 1.82, 27.6], [7.45, 0.37, 27.62], [3.44, 1.88, 37.8], [1.55, 7.55, 37.8], [1.55, 1.88, 35.82], [3.44, 7.56, 35.84], [3.44, 1.88, 33.8], [1.55, 7.55, 33.8], [1.57, 1.87, 31.78], [3.45, 7.54, 31.76], [3.38, 1.88, 29.62], [1.55, 7.6, 29.71], [1.91, 1.91, 26.23], [3.31, 7.49, 27.73]], "largest_force_eV_per_A": 0.052}, "notes_on_the_results": {"warnings": ["The slab of La₂Sn₂O₇ carries a field. The values are less sure for that.", "Alone, the slab of La₂Sn₂O₇ has states deep in its gap, as a face that isn't fully reconstructed does. Its bare levels, the dipole and the work may therefore be far from a real surface's, and so may the line-up where the crystals hardly bond.", "The joined cell has rearranged, moving an atom of Sn in La₂Sn₂O₇ by 2.4 Å and an atom of Zr in ZrIr₃ by 1.5 Å, and another search could end elsewhere.", "The crystals have begun to react or mix, and the values include that. These atoms have lost at least half of their shortest bonds to their own crystal, and are bonded to the other: 2 O of La₂Sn₂O₇ (from Sn to Zr) and 1 Zr of ZrIr₃ (from Ir to O).", "Alone, the slab of La₂Sn₂O₇ has rearranged, moving an atom of O by 2.8 Å, much as in the joined cell. Its bare levels are that slab's, and the work is measured against it.", "The comparison with measurements ranked the pairs of endings by their works of separation less the learned potential's costs of cutting their faces, and wasn't repeated with this ranking."], "why_null": "Values of other_endings, electron_barrier_eV, hole_barrier_eV and interface_dipole_eV that aren't known to be sound are left out."}, "run_times": ["structure search with the learned potential PET-MAD and D3 (125 atoms): 471 s on 16 vCPUs (AMD EPYC).", "r²SCAN+rVV10 potentials and edges of a bulk crystal in our DFT code (22 atoms): 7 s on 16 vCPUs (AMD EPYC).", "HSE06 band edges of a bulk crystal in our DFT code (22 atoms): 20 s on 60 vCPUs (AMD EPYC).", "r²SCAN+rVV10 relaxation of a slab in our DFT code, 7 runs (48 to 125 atoms): 44 to 575 s each on 16 vCPUs (AMD EPYC).", "r²SCAN+rVV10 single point of a slab in our DFT code, 7 runs (48 to 125 atoms): 52 to 453 s each on 16 vCPUs (AMD EPYC, Intel Xeon).", "r²SCAN+rVV10 single points of two or three slabs that differ in their far faces, for the ranking, in our DFT code, 2 runs (77 atoms): 119 to 126 s each on 16 vCPUs (Intel Xeon).", "HSE06 band edges of La₂Sn₂O₇, at listed points and over the zone, in our DFT code (22 atoms): 28 s on 16 vCPUs (AMD EPYC)."]}